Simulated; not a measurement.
{"material": "F-43m ZnSe(111)A on P-3m1 CaZn₂As₂(0001)", "family": "junctions of semiconductors and insulators", "design": {"substrate": "CaZn2As2", "film": "ZnSe", "fit": 1}, "method": "One abrupt interface between two stoichiometric slabs in vacuum, at 0 K, with the film strained to the substrate. Indices are on the axes of each space group's standard setting. Each crystal was relaxed beforehand in r²SCAN+rVV10 in VASP. The learned potential PET-MAD ranked its faces and endings, and with D3 chose the arrangement, and but for magnetic metals and some other magnets set the film's thinning and inner displacements and each slab's far face, which DFT holds as they are. r²SCAN+rVV10 in our DFT code (PAW, 480 eV, dipole correction) relaxed up to 6 Å on each side of the interface, and the same atoms of each slab alone, for up to three pairs of endings. The values are those of the pair with the highest work of separation less the cost of its two cuts, which is the potential's less what the bare slabs gain in DFT. Band edges are those of the unstrained bulk crystals in HSE06, plus any spin–orbit shift from r²SCAN in VASP, lined up by the atoms' potentials in each slab's middle, and followed to the interface along any field there.", "check_against_measurements": {"summary": "The valence offsets were compared with published measurements on 103 pairs, whatever face was measured, and the conduction offsets on 40, many of them derived from measured gaps. They were 0.91 and 0.93 eV off (root mean square). Half of the valence offsets were within 0.38 eV, but 19 missed by over 1 eV, and the worst by 3.9 eV. Sorted afterwards, those with a face that is said to be made neutral by a partly filled plane, or with a warning of a field, did no better than predicting no change, and those with a gap of over 6 eV were about 1.2 eV off. The work and the dipole are unchecked. About a fifth of the library was added after this comparison: most of its magnets, ordered alloys and semimetals, every crystal of over 24 atoms, and those with Pr, Nd or a noble gas.", "properties": {"valence offset": {"bar": "missed, with a mean error in a change of 0.92 eV, against a bar of 0.35 and 1.76 for predicting no change", "least_change_taken_as_resolved": "0.95 eV"}, "conduction offset": {"bar": "missed, with a mean error in a change of 0.70 eV, against a bar of 0.35 and 1.42 for predicting no change", "least_change_taken_as_resolved": "0.95 eV"}}}, "known_limit": "Our DFT code often warns that a k-mesh, which is shifted off Γ, lacks the crystal's symmetry. For 107 bulk crystals with that warning, the HSE06 gaps were within 0.1 eV of VASP's. Its effect on the slabs is untested.", "warnings": ["Nothing tests how far the two crystals would react in time, or whether this interface could be grown. Other faces, endings or oxygen contents can give very different values."], "caution": "Some of these results are doubtful; see the notes after them.", "substrate": {"formula": "CaZn2As2", "space_group": "P-3m1", "lattice_lengths_A": [4.134, 4.134, 6.963], "face": "(0001)", "cells_in_the_ending": 1, "outer_planes_before_relaxing": "Zn, As at 0.8 Å, Ca at 2.6 Å", "on_the_relaxed_bare_face": "each element's outermost atom lies at a depth of 0.0 Å for Zn, 0.4 Å for As and 2.3 Å for Ca", "hse06_gap_eV": 1.21, "r2scan_rvv10_gap_without_spin_orbit_coupling_eV": 0.89, "spin_orbit_coupling_included": true, "bare_ionisation_energy_eV": 4.57, "bare_electron_affinity_eV": 3.36}, "film": {"formula": "ZnSe", "space_group": "F-43m", "lattice_lengths_A": [5.645, 5.645, 5.645], "face": "(111)A", "cells_in_the_ending": 4, "outer_planes_before_relaxing": "Zn₃, Se₄ at 0.8 Å", "on_the_relaxed_bare_face": "each element's outermost atom lies at a depth of 0.0 Å for Zn and 0.1 Å for Se", "note": "The lattice lengths are the unstrained crystal's, and the bare levels the strained film's.", "hse06_gap_eV": 2.34, "r2scan_rvv10_gap_without_spin_orbit_coupling_eV": 1.87, "spin_orbit_coupling_included": true, "bare_ionisation_energy_eV": 5.56, "bare_electron_affinity_eV": 3.22}, "fit": "4 cells of ZnSe(111)A on 4 of CaZn₂As₂(0001), with [01-1] along [11-20], in 59.2 Å² and 136 atoms; the film is strained by +3.6% and +3.6% in the plane and −1.9% along its normal", "values": {"valence_offset_eV": -1.2, "conduction_offset_eV": -0.07, "work_of_separation_J_per_m2": 0.86, "shortest_distance_across_A": 2.59, "interface_dipole_eV": -0.21, "alignment": "between types I and II, as the two conduction edges are nearly level"}, "standard_errors": {}, "definitions": {"valence_offset_eV": "The film's valence edge less the substrate's.", "conduction_offset_eV": "The film's conduction edge less the substrate's.", "work_of_separation_J_per_m2": "The energy to part the interface into two relaxed slabs, with the film still strained.", "shortest_distance_across_A": "The shortest distance between an atom of the substrate and one of the film.", "interface_dipole_eV": "How far joining raises the film's levels against the substrate's, from where a common vacuum level puts them."}, "search": ["the learned potential PET-MAD, with D3's dispersion, relaxed 32 placings of 2 pairs of endings, and has a work of separation of 0.94 J/m² for this one", "CaZn₂As₂ ends, before relaxing and in one cell of its face, in Zn, As at 0.8 Å, Ca at 2.6 Å", "ZnSe(111)A is made neutral by a partly filled outer plane, and ends, before relaxing and in 4 cells of its face, in Zn₃, Se₄ at 0.8 Å"], "other_endings": ["in the same DFT with ZnSe ending in Se, Zn₄ at 2.4 Å, which ranks 0.79 J/m² behind: valence offset −1.04 eV, conduction offset +0.09 eV, dipole +1.21 eV and work of separation 0.30 J/m², with a bare ionisation energy of 6.83 eV for ZnSe and Se–Zn nearest across (its joined cell's furthest atom, of As, moved 0.95 Å; less sure, for a field in a slab and a rearranged bare slab)"], "bonding": "shortest distance across 2.59 Å (Se–Zn, the film's atom first); contacts within 1.17 times their covalent radii and 0.7 Å of both atoms' shortest: Se–Zn 6.8 per nm² at 2.59–2.73 Å, Zn–As 5.1 per nm² at 2.61 Å", "structure": {"cell_A": [[8.267, 0.0, 0.0], [-4.134, 7.16, 0.0], [0.0, 0.0, 64.0]], "symbols": "Zn As Ca As Zn Zn As Ca As Zn Zn As Ca As Zn Zn As Ca As Zn Zn As Ca As Zn Zn As Ca As Zn Zn As Ca As Zn Zn As Ca As Zn Zn As Ca As Zn Zn As Ca As Zn Zn As Ca As Zn Zn As Ca As Zn Zn As Ca As Zn Zn As Ca As Zn Zn As Ca As Zn Zn As Ca As Zn Zn Se Se Se Se Zn Zn Zn Zn Se Se Se Se Zn Zn Zn Zn Se Se Se Se Zn Zn Zn Zn Se Se Se Se Zn Zn Zn Zn Se Se Se Se Zn Zn Zn Zn Se Se Se Se Zn Zn Zn Zn Se Se Se Se Zn Zn Zn", "substrate_atoms": 80, "positions_from_the_learned_potential_A": [[2.07, 1.19, 7.73], [-0.0, 2.39, 8.1], [0.0, 0.0, 10.04], [2.07, 1.19, 11.85], [0.0, 2.39, 12.61], [2.07, 1.19, 14.43], [0.0, 2.39, 15.2], [0.0, 0.0, 17.0], [2.07, 1.19, 18.8], [0.0, 2.39, 19.58], [2.07, 1.19, 21.39], [0.0, 2.39, 22.16], [0.0, 0.0, 23.96], [2.07, 1.19, 25.77], [0.0, 2.39, 26.54], [2.07, 1.19, 28.35], [-0.0, 2.39, 29.12], [4.13, 7.15, 30.91], [2.08, 1.18, 32.78], [-0.0, 2.39, 33.28], [0.0, 4.77, 7.73], [-2.07, 5.97, 8.1], [-2.06, 3.58, 10.04], [-0.0, 4.77, 11.85], [-2.07, 5.97, 12.61], [0.0, 4.77, 14.43], [-2.07, 5.97, 15.2], [-2.07, 3.58, 17.0], [0.0, 4.77, 18.8], [-2.07, 5.97, 19.58], [0.0, 4.77, 21.39], [-2.07, 5.97, 22.16], [-2.07, 3.58, 23.96], [0.0, 4.77, 25.77], [-2.07, 5.97, 26.54], [0.0, 4.77, 28.35], [-2.06, 5.97, 29.11], [6.19, 3.58, 30.91], [-0.0, 4.79, 32.78], [-2.16, 5.91, 33.41], [6.2, 1.19, 7.73], [4.13, 2.39, 8.1], [4.14, 0.0, 10.04], [6.2, 1.19, 11.85], [4.13, 2.39, 12.61], [6.2, 1.19, 14.43], [4.13, 2.39, 15.2], [4.13, 0.0, 17.0], [6.2, 1.19, 18.8], [4.13, 2.39, 19.58], [6.2, 1.19, 21.39], [4.13, 2.39, 22.16], [4.13, 0.0, 23.96], [6.2, 1.19, 25.77], [4.13, 2.39, 26.54], [6.2, 1.19, 28.35], [4.13, 2.38, 29.11], [4.13, 0.0, 30.94], [6.18, 1.18, 32.78], [4.13, 2.5, 33.41], [4.13, 4.77, 7.73], [2.06, 5.97, 8.1], [2.07, 3.58, 10.04], [4.13, 4.77, 11.85], [2.07, 5.97, 12.61], [4.13, 4.77, 14.43], [2.07, 5.97, 15.2], [2.07, 3.58, 17.0], [4.13, 4.77, 18.8], [2.07, 5.97, 19.58], [4.13, 4.77, 21.39], [2.07, 5.97, 22.16], [2.07, 3.58, 23.96], [4.13, 4.77, 25.77], [2.07, 5.97, 26.54], [4.13, 4.77, 28.35], [2.06, 5.97, 29.11], [2.07, 3.58, 30.91], [4.13, 4.77, 32.59], [2.16, 5.91, 33.41], [2.09, 1.19, 56.27], [2.08, 5.97, 55.47], [0.14, 2.31, 55.21], [4.03, 2.32, 55.2], [-2.05, 6.11, 55.2], [4.01, 4.85, 54.55], [2.08, 1.19, 53.9], [6.22, 1.04, 54.55], [0.15, 4.85, 54.54], [4.15, 4.77, 52.03], [2.08, 1.19, 51.62], [6.22, 1.19, 52.03], [0.01, 4.77, 52.03], [-2.05, 3.58, 51.2], [0.02, 7.16, 51.2], [-4.12, 7.16, 51.2], [2.08, 3.58, 51.2], [-2.05, 3.58, 48.75], [0.02, 7.16, 48.75], [-4.12, 7.16, 48.75], [2.08, 3.58, 48.75], [0.02, 2.38, 48.01], [2.08, 5.96, 48.01], [-2.05, 5.96, 48.01], [4.15, 2.38, 48.01], [0.02, 2.38, 45.56], [2.08, 5.96, 45.56], [-2.05, 5.96, 45.56], [4.15, 2.38, 45.56], [2.08, 1.19, 44.81], [4.15, 4.77, 44.81], [0.02, 4.77, 44.81], [6.22, 1.19, 44.81], [2.08, 1.19, 42.36], [4.15, 4.77, 42.36], [0.02, 4.77, 42.36], [6.22, 1.19, 42.36], [0.02, 7.16, 41.62], [-2.05, 3.58, 41.62], [2.08, 3.58, 41.62], [-4.12, 7.16, 41.62], [0.01, 7.16, 39.16], [-2.06, 3.58, 39.16], [2.08, 3.58, 39.16], [-4.12, 7.15, 39.16], [2.08, 5.96, 38.44], [0.01, 2.38, 38.47], [4.15, 2.39, 38.44], [-2.06, 5.96, 38.44], [2.17, 5.9, 35.98], [0.02, 2.37, 35.99], [4.16, 2.45, 35.98], [-2.1, 5.91, 35.98], [2.19, 1.12, 35.38], [6.12, 1.11, 35.39], [0.03, 4.87, 35.39]], "relaxed_positions_A": [[2.07, 1.19, 7.73], [-0.0, 2.39, 8.1], [0.0, 0.0, 10.04], [2.07, 1.19, 11.85], [0.0, 2.39, 12.61], [2.07, 1.19, 14.43], [0.0, 2.39, 15.2], [0.0, 0.0, 17.0], [2.07, 1.19, 18.8], [0.0, 2.39, 19.58], [2.07, 1.19, 21.39], [0.0, 2.39, 22.16], [0.0, 0.0, 23.96], [2.07, 1.19, 25.77], [0.0, 2.39, 26.54], [2.07, 1.19, 28.35], [0.0, 2.38, 29.13], [4.14, 7.15, 30.9], [2.09, 1.18, 32.81], [0.0, 2.38, 33.29], [0.0, 4.77, 7.73], [-2.07, 5.97, 8.1], [-2.06, 3.58, 10.04], [-0.0, 4.77, 11.85], [-2.07, 5.97, 12.61], [0.0, 4.77, 14.43], [-2.07, 5.97, 15.2], [-2.07, 3.58, 17.0], [0.0, 4.77, 18.8], [-2.07, 5.97, 19.58], [0.0, 4.77, 21.39], [-2.07, 5.97, 22.16], [-2.07, 3.58, 23.96], [0.0, 4.77, 25.77], [-2.07, 5.97, 26.54], [0.0, 4.77, 28.35], [-2.06, 5.97, 29.12], [6.19, 3.58, 30.9], [-0.0, 4.79, 32.8], [-2.16, 5.91, 33.41], [6.2, 1.19, 7.73], [4.13, 2.39, 8.1], [4.14, 0.0, 10.04], [6.2, 1.19, 11.85], [4.13, 2.39, 12.61], [6.2, 1.19, 14.43], [4.13, 2.39, 15.2], [4.13, 0.0, 17.0], [6.2, 1.19, 18.8], [4.13, 2.39, 19.58], [6.2, 1.19, 21.39], [4.13, 2.39, 22.16], [4.13, 0.0, 23.96], [6.2, 1.19, 25.77], [4.13, 2.39, 26.54], [6.2, 1.19, 28.35], [4.14, 2.38, 29.12], [4.14, -0.0, 30.93], [6.18, 1.18, 32.8], [4.14, 2.49, 33.41], [4.13, 4.77, 7.73], [2.06, 5.97, 8.1], [2.07, 3.58, 10.04], [4.13, 4.77, 11.85], [2.07, 5.97, 12.61], [4.13, 4.77, 14.43], [2.07, 5.97, 15.2], [2.07, 3.58, 17.0], [4.13, 4.77, 18.8], [2.07, 5.97, 19.58], [4.13, 4.77, 21.39], [2.07, 5.97, 22.16], [2.07, 3.58, 23.96], [4.13, 4.77, 25.77], [2.07, 5.97, 26.54], [4.13, 4.77, 28.35], [2.07, 5.97, 29.12], [2.08, 3.58, 30.9], [4.13, 4.77, 32.61], [2.16, 5.91, 33.4], [2.08, 1.19, 56.28], [2.07, 5.97, 55.49], [0.13, 2.32, 55.22], [4.02, 2.32, 55.21], [-2.06, 6.11, 55.22], [4.0, 4.85, 54.56], [2.06, 1.19, 53.92], [6.21, 1.05, 54.56], [0.14, 4.85, 54.56], [4.14, 4.77, 52.05], [2.07, 1.19, 51.63], [6.2, 1.2, 52.05], [0.0, 4.77, 52.04], [-2.06, 3.58, 51.22], [0.0, 7.16, 51.22], [-4.13, 7.16, 51.22], [2.07, 3.58, 51.22], [-2.06, 3.58, 48.77], [0.0, 7.16, 48.77], [-4.13, 7.16, 48.77], [2.07, 3.58, 48.77], [0.0, 2.39, 48.02], [2.07, 5.97, 48.02], [-2.06, 5.97, 48.02], [4.14, 2.39, 48.02], [0.0, 2.39, 45.57], [2.07, 5.97, 45.57], [-2.06, 5.97, 45.57], [4.14, 2.39, 45.57], [2.07, 1.19, 44.82], [4.14, 4.77, 44.82], [0.0, 4.77, 44.82], [6.2, 1.19, 44.82], [2.07, 1.19, 42.37], [4.14, 4.77, 42.37], [0.0, 4.77, 42.37], [6.2, 1.19, 42.37], [0.0, 7.16, 41.63], [-2.06, 3.58, 41.63], [2.07, 3.58, 41.63], [-4.13, 7.16, 41.63], [0.01, 7.16, 39.18], [-2.06, 3.58, 39.18], [2.08, 3.58, 39.18], [-4.13, 7.15, 39.18], [2.07, 5.97, 38.45], [0.01, 2.38, 38.49], [4.14, 2.38, 38.45], [-2.06, 5.96, 38.45], [2.16, 5.91, 36.0], [0.01, 2.38, 36.02], [4.15, 2.45, 36.0], [-2.12, 5.92, 36.0], [2.18, 1.12, 35.42], [6.11, 1.12, 35.41], [0.02, 4.89, 35.41]], "largest_force_eV_per_A": 0.041}, "notes_on_the_results": {"warnings": ["ZnSe's bare levels, and so the dipole, are those of its partly filled plane, and may be far from a real surface's. So may the line-up, where the crystals hardly bond."]}, "run_times": ["structure search with the learned potential PET-MAD and D3 (136 atoms): 215 s on 16 vCPUs (Intel Xeon).", "r²SCAN+rVV10 potentials and edges of a bulk crystal in our DFT code, 2 runs (2 to 5 atoms): 5 to 8 s each on 16 vCPUs (Intel Xeon).", "HSE06 band edges of a bulk crystal in our DFT code, 2 runs (2 to 5 atoms): 6 to 12 s each on 16 vCPUs (AMD EPYC, Intel Xeon).", "r²SCAN+rVV10 relaxation of a slab in our DFT code, 5 runs (56 to 136 atoms): 28 to 755 s each on 16 vCPUs (AMD EPYC, Intel Xeon).", "r²SCAN+rVV10 single point of a slab in our DFT code, 5 runs (56 to 136 atoms): 70 to 710 s each on 16 vCPUs (Intel Xeon)."]}